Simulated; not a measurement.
{"series": "Mo clusters on bare hexagonal La₂O₃(0001)", "what_changes": "the number of atoms", "about": "These values are gathered from the members' own records, and the series may have further members that aren't given here. A pair of members is compared in the methods that have both. The methods disagree on it if two put it in opposite orders, each by more than any stated margin, and it's otherwise too close to tell if one is within that margin. Signs are counted likewise. A percentage is null where the mean size is within the margin. Agreement between methods doesn't show that they're right.", "quantities": [{"quantity": "binding of the last atom, against a lone adatom, in eV", "methods_and_checks": ["Slab DFT in our DFT code, on the lowest flat and heaped clusters that a search with learned potentials and DFT found. Each semilocal method relaxed those, and any hybrid's or VASP's values are single points. A positive binding is a gain. One that breaks or much stretches a bond of the slab counts as reacted, and is used only where no other was found, or where most clusters react. A cluster is heaped if an atom sits on top of others, or stands over 1.2 Å above one and clearly further from the slab, so an upright one counts. Any other is called flat, and can be tilted, puckered or even three-dimensional. Either may be a saddle. This method missed our own marks against measurements. In r²SCAN+rVV10, dimers' binding on metals had a median error of 47% (0.09 eV; always guessing the measured median gives 34%), too strong in 6 of 14, with the right sign in 10 of 11 changes over 0.1 eV. Lone atoms' binding, nearly all on metals, had a median error of 26% (0.53 eV; always guessing the measured median gives 15%), too strong in 21 of 26, with the right sign in 48 of 62 changes over 0.1 eV. Whether the flat cluster of six is the lower gave the observed wetting in 50 of 59 pairs, and wrongly said 'wets' in 9 and 'does not wet' in 0, while guessing that metals alone are wetted gets 50. No nitride, silica or passivated face was among these. The search can miss a form's lowest cluster, and the slab, its mesh or a sheet's cell can be too small. A search of twice the effort from another seed, on 25 random pairs whose surface mostly stays intact, ended over 0.1 eV lower for 8 of 129 structures and as much higher for 1 (by at most 1.2 eV, or 11% of that one's binding against free atoms). It found 6 forms that the first hadn't, and missed 3. With a denser mesh (and a metal one layer thicker) or a wider sheet, the binding per atom of 12 clusters of four against free atoms moved by at most 0.09 eV (2%). Heaped less flat moved by at most 0.11 eV (10% of its mean size), but for one case whose new search missed the lowest heap, by 2.0 eV."], "members": [{"member": "2 atoms", "r²SCAN+rVV10": 3.28, "PBEsol": 4.94, "rev-vdW-DF2": 4.41, "HSE06+D3(BJ)": 2.69}, {"member": "3 atoms", "r²SCAN+rVV10": 3.14, "PBEsol": 3.74, "rev-vdW-DF2": 3.41}, {"member": "4 atoms", "note": "Its flat form's atoms differ in height by 1.0 Å, so that form isn't a level layer. Its own record lists doubts.", "r²SCAN+rVV10": 3.14, "PBEsol": 4.14, "rev-vdW-DF2": 3.86}, {"member": "5 atoms", "note": "Its own record lists doubts.", "r²SCAN+rVV10": 3.15, "PBEsol": 3.98, "rev-vdW-DF2": 3.62}, {"member": "6 atoms", "note": "Its flat form's atoms differ in height by 0.8 Å, so that form isn't a level layer. Its own record lists doubts.", "r²SCAN+rVV10": 3.81, "PBEsol": 4.8, "rev-vdW-DF2": 4.42}], "agreement": {"margin": 0.05, "all methods": {"on_each_member's_sign": {"agree": 5, "disagree": 0}, "on_each_pair's_order": {"agree": 6, "disagree": 1, "too_close_to_tell": 3}}, "PBEsol against r²SCAN+rVV10": {"on_each_member's_sign": {"agree": 5, "disagree": 0}, "on_each_pair's_order": {"agree": 6, "disagree": 1, "too_close_to_tell": 3}, "mean_difference": 1.02, "mean_absolute_difference_as_percent_of_the_mean_size": 30.8, "mean_absolute_difference_in_changes_between_members_as_percent_of_their_mean_size": 154.7}, "rev-vdW-DF2 against r²SCAN+rVV10": {"on_each_member's_sign": {"agree": 5, "disagree": 0}, "on_each_pair's_order": {"agree": 6, "disagree": 0, "too_close_to_tell": 4}, "mean_difference": 0.64, "mean_absolute_difference_as_percent_of_the_mean_size": 19.4, "mean_absolute_difference_in_changes_between_members_as_percent_of_their_mean_size": 133.1}}}, {"quantity": "energy per atom over the bulk metal, in eV", "methods_and_checks": ["Slab DFT in our DFT code, on the lowest flat and heaped clusters that a search with learned potentials and DFT found. Each semilocal method relaxed those, and any hybrid's or VASP's values are single points. A positive binding is a gain. One that breaks or much stretches a bond of the slab counts as reacted, and is used only where no other was found, or where most clusters react. A cluster is heaped if an atom sits on top of others, or stands over 1.2 Å above one and clearly further from the slab, so an upright one counts. Any other is called flat, and can be tilted, puckered or even three-dimensional. Either may be a saddle. This method missed our own marks against measurements. In r²SCAN+rVV10, dimers' binding on metals had a median error of 47% (0.09 eV; always guessing the measured median gives 34%), too strong in 6 of 14, with the right sign in 10 of 11 changes over 0.1 eV. Lone atoms' binding, nearly all on metals, had a median error of 26% (0.53 eV; always guessing the measured median gives 15%), too strong in 21 of 26, with the right sign in 48 of 62 changes over 0.1 eV. Whether the flat cluster of six is the lower gave the observed wetting in 50 of 59 pairs, and wrongly said 'wets' in 9 and 'does not wet' in 0, while guessing that metals alone are wetted gets 50. No nitride, silica or passivated face was among these. The search can miss a form's lowest cluster, and the slab, its mesh or a sheet's cell can be too small. A search of twice the effort from another seed, on 25 random pairs whose surface mostly stays intact, ended over 0.1 eV lower for 8 of 129 structures and as much higher for 1 (by at most 1.2 eV, or 11% of that one's binding against free atoms). It found 6 forms that the first hadn't, and missed 3. With a denser mesh (and a metal one layer thicker) or a wider sheet, the binding per atom of 12 clusters of four against free atoms moved by at most 0.09 eV (2%). Heaped less flat moved by at most 0.11 eV (10% of its mean size), but for one case whose new search missed the lowest heap, by 2.0 eV."], "members": [{"member": "2 atoms", "r²SCAN+rVV10": 3.54, "PBEsol": 3.5, "rev-vdW-DF2": 3.38}, {"member": "3 atoms", "r²SCAN+rVV10": 3.04, "PBEsol": 3.08, "rev-vdW-DF2": 2.98}, {"member": "4 atoms", "note": "Its flat form's atoms differ in height by 1.0 Å, so that form isn't a level layer. Its own record lists doubts.", "r²SCAN+rVV10": 2.79, "PBEsol": 2.77, "rev-vdW-DF2": 2.66}, {"member": "5 atoms", "note": "Its own record lists doubts.", "r²SCAN+rVV10": 2.64, "PBEsol": 2.62, "rev-vdW-DF2": 2.52}, {"member": "6 atoms", "note": "Its flat form's atoms differ in height by 0.8 Å, so that form isn't a level layer. Its own record lists doubts.", "r²SCAN+rVV10": 2.43, "PBEsol": 2.38, "rev-vdW-DF2": 2.29}], "agreement": {"margin": 0.04, "all methods": {"on_each_member's_sign": {"agree": 5, "disagree": 0}, "on_each_pair's_order": {"agree": 10, "disagree": 0}}, "PBEsol against r²SCAN+rVV10": {"on_each_member's_sign": {"agree": 5, "disagree": 0}, "on_each_pair's_order": {"agree": 10, "disagree": 0}, "mean_difference": -0.018, "mean_absolute_difference_as_percent_of_the_mean_size": 1.2, "mean_absolute_difference_in_changes_between_members_as_percent_of_their_mean_size": 7.6}, "rev-vdW-DF2 against r²SCAN+rVV10": {"on_each_member's_sign": {"agree": 5, "disagree": 0}, "on_each_pair's_order": {"agree": 10, "disagree": 0}, "mean_difference": -0.122, "mean_absolute_difference_as_percent_of_the_mean_size": 4.2, "mean_absolute_difference_in_changes_between_members_as_percent_of_their_mean_size": 8.4}}}, {"quantity": "heaped less flat, for the whole cluster (positive if flat is lower), in eV", "methods_and_checks": ["Slab DFT in our DFT code, on the lowest flat and heaped clusters that a search with learned potentials and DFT found. Each semilocal method relaxed those, and any hybrid's or VASP's values are single points. A positive binding is a gain. One that breaks or much stretches a bond of the slab counts as reacted, and is used only where no other was found, or where most clusters react. A cluster is heaped if an atom sits on top of others, or stands over 1.2 Å above one and clearly further from the slab, so an upright one counts. Any other is called flat, and can be tilted, puckered or even three-dimensional. Either may be a saddle. This method missed our own marks against measurements. In r²SCAN+rVV10, dimers' binding on metals had a median error of 47% (0.09 eV; always guessing the measured median gives 34%), too strong in 6 of 14, with the right sign in 10 of 11 changes over 0.1 eV. Lone atoms' binding, nearly all on metals, had a median error of 26% (0.53 eV; always guessing the measured median gives 15%), too strong in 21 of 26, with the right sign in 48 of 62 changes over 0.1 eV. Whether the flat cluster of six is the lower gave the observed wetting in 50 of 59 pairs, and wrongly said 'wets' in 9 and 'does not wet' in 0, while guessing that metals alone are wetted gets 50. No nitride, silica or passivated face was among these. The search can miss a form's lowest cluster, and the slab, its mesh or a sheet's cell can be too small. A search of twice the effort from another seed, on 25 random pairs whose surface mostly stays intact, ended over 0.1 eV lower for 8 of 129 structures and as much higher for 1 (by at most 1.2 eV, or 11% of that one's binding against free atoms). It found 6 forms that the first hadn't, and missed 3. With a denser mesh (and a metal one layer thicker) or a wider sheet, the binding per atom of 12 clusters of four against free atoms moved by at most 0.09 eV (2%). Heaped less flat moved by at most 0.11 eV (10% of its mean size), but for one case whose new search missed the lowest heap, by 2.0 eV."], "members": [{"member": "3 atoms", "r²SCAN+rVV10": 1.74, "PBEsol": 1.5, "rev-vdW-DF2": 1.55}, {"member": "5 atoms", "note": "Its own record lists doubts.", "r²SCAN+rVV10": -0.28, "PBEsol": -0.38, "rev-vdW-DF2": -0.45}, {"member": "6 atoms", "note": "Its flat form's atoms differ in height by 0.8 Å, so that form isn't a level layer. Its own record lists doubts.", "r²SCAN+rVV10": -0.51, "rev-vdW-DF2": -0.6, "HSE06+D3(BJ)": 0.15}], "agreement": {"margin": 0.05, "all methods": {"on_each_member's_sign": {"agree": 2, "disagree": 1}, "on_each_pair's_order": {"agree": 3, "disagree": 0}}, "rev-vdW-DF2 against r²SCAN+rVV10": {"on_each_member's_sign": {"agree": 3, "disagree": 0}, "on_each_pair's_order": {"agree": 3, "disagree": 0}, "mean_difference": -0.15, "mean_absolute_difference_as_percent_of_the_mean_size": 17.8, "mean_absolute_difference_in_changes_between_members_as_percent_of_their_mean_size": 4.4}, "PBEsol against r²SCAN+rVV10": {"on_each_member's_sign": {"agree": 2, "disagree": 0}, "on_each_pair's_order": {"agree": 1, "disagree": 0}, "mean_difference": -0.17, "mean_absolute_difference_as_percent_of_the_mean_size": 16.8, "mean_absolute_difference_in_changes_between_members_as_percent_of_their_mean_size": 6.9}}}]}